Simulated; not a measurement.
{"formula": "Ni4Cu2Si7", "space_group": "C2/m", "property": "orbital make-up of the electronic states", "method": {"name": "r²SCAN, with Löwdin's projections of the states", "program": "our DFT code", "known_error": "In our tests on 61 crystals, our DFT code and VASP agreed within 0.05 eV on a centre and 1 point on a share nine times in ten, but another choice of orbitals often changes a share by 10 to 60% of itself, and typically moves a centre by 0.1 eV, or by 0.3 for an early metal's d and 0.7 for a metal's p."}, "notes": ["Our DFT code projects the states on free atoms' orbitals, made orthogonal by Löwdin's method, and our own script averages over energy, so counts and shares are approximate.", "A shell's centre is the mean energy of the middle 80% of its filled states, over all its element's atoms, and its marks are the means around their 10% and 90% points. Its count includes its share of the bonds, so a formally empty shell has one too.", "Energies are from the Fermi level, and states are counted down to −12 eV, or −17 for Si 3p. A shell may have gaps between its marks, so its centre is a mean and needn't be a level. Weight in a distant band can pull a mark far out, and the centre too.", "Densities of states are of both spins, and are converged to about 5%, except beside narrow peaks and in dips. Those at the Fermi level are averaged over about 0.1 eV, so beside a steep edge they take in its tail.", "The rest of the states lies in shells that aren't named, such as most elements' outer s, or in no orbital, as between the atoms. Most metals' empty p shells aren't projected on, so their neighbours' counts and shares take in part of that weight."], "values": {"filled_shells": {"Ni 3d": {"electrons_per_atom": 8.9, "centre_eV": -3.4, "lower_mark_eV": -5.3, "upper_mark_eV": -1.8}, "Cu 3d": {"electrons_per_atom": 9.7, "centre_eV": -3.38, "lower_mark_eV": -4.6, "upper_mark_eV": -2.3}, "Si 3p": {"electrons_per_atom": 2.9, "centre_eV": -4.67, "lower_mark_eV": -9.4, "upper_mark_eV": -1.1}}, "states_at_the_fermi_level_per_eV_per_atom": 0.16, "mean_states_per_eV_per_atom_in_ranges_from_the_fermi_level": {"−1.5 to 0 eV": 0.34, "−0.3 to 0 eV": 0.18, "0 to 0.3 eV": 0.2, "0 to 1.5 eV": 0.24}, "shares_at_the_fermi_level_percent": {"Si 3p": 50, "Ni 3d": 26, "Cu 3d": 6, "the rest": 18}, "states_at_the_fermi_level_per_eV_per_atom_of_its_element": {"Ni 3d": 0.14, "Cu 3d": 0.069, "Si 3p": 0.15}}, "structure": {"cell": {"a": 12.389, "b": 3.728, "c": 7.892, "beta": 111.57}, "sites": [["Ni", "4i", 0.1597, 0, 0.5994], ["Ni", "4i", 0.4945, 0, 0.8369], ["Cu", "4i", 0.3067, 0, 0.9101], ["Si", "2a", 0, 0, 0], ["Si", "4i", 0.0044, 0, 0.3328], ["Si", "4i", 0.3358, 0, 0.2252], ["Si", "4i", 0.335, 0, 0.5702]], "relaxed_in": "r²SCAN", "starting_structure": "a guess, made by putting other elements into another crystal's structure, and relaxing or resizing it with learned potentials"}, "ground_state": {"method": "r²SCAN", "program": "our DFT code", "energy_above_hull_meV_per_atom": 16, "magnetic_order": "none"}, "notes_on_the_results": {"notes": ["Within 1.5 eV of the Fermi level the density of states, per eV and atom and averaged over about 0.1 eV, is highest (0.52) at −1.10 eV. Within 1.5 eV of the Fermi level it is lowest (0.16) at −0.05 eV."]}, "run_times": {"this_property": ["Our DFT code, r²SCAN single point with density of states (13 atoms, 500 k-points, 3,249-point k-mesh for the density of states): 63 s on 16 vCPUs (AMD EPYC)."]}}